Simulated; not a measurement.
{"material": "P-3m1 PtTe₂(0001) on Pnma SrGd₂O₄(001)", "family": "metals on semiconductors and insulators", "design": {"substrate": "SrGd2O4", "film": "PtTe2", "fit": 1}, "method": "One abrupt interface between two stoichiometric slabs in vacuum, at 0 K, with the film strained to the substrate. Indices are on the axes of each space group's standard setting. Each crystal was relaxed beforehand in r²SCAN+rVV10 in VASP. The learned potential PET-MAD ranked its faces and endings, and with D3 chose the arrangement, and but for magnetic metals and some other magnets set the film's thinning and inner displacements and each slab's far face, which DFT holds as they are. r²SCAN+rVV10 in our DFT code (PAW, 480 eV, dipole correction) relaxed up to 6 Å on each side of the interface, and the same atoms of each slab alone, for up to three pairs of endings. The values are those of the pair with the highest work of separation less the cost of its two cuts, which is the potential's less what the bare slabs gain in DFT. Band edges are those of the unstrained bulk crystals in HSE06, plus any spin–orbit shift from r²SCAN in VASP, lined up by the atoms' potentials in each slab's middle, and followed to the interface along any field there.", "check_against_measurements": {"summary": "The barriers were compared with published measurements on 249 pairs, whatever face was measured and with a pair's two barriers related by its measured gap, and were 0.45 eV off for electrons and 0.53 for holes (root mean square), with the largest misses on wide gaps. Their differences between two substrates under one metal beat predicting none, though for electrons only narrowly without the gaps of over 5 eV, but those between two metals on one substrate didn't: they were 0.44 eV off against 0.38, though 70% of those measured at 0.2 eV or more had the right sign. The works were compared with those of 62 pairs, mostly from liquid drops on ceramics or glass and then raised by 28% (the median by which the solid metals' calculated surface energies exceed their liquids' measured surface tensions), and were 0.76 J/m² too high on average, most of all on nitrides, SiC and diamond, and their differences were worse than predicting none (1.04 against 0.54 J/m²). The dipole is unchecked. Where two metals' barriers were calculated to differ by 0.65 eV or more, the measured difference was typically a third of that, so a ranking of metals is the calculation's, and may not hold in real contacts. The 25 electron barriers that were calculated at 0.6 eV or less, with 1.5 eV or more for holes, were 0.5 eV too low on average. About a fifth of the library was added after this comparison: most of its magnets, ordered alloys and semimetals, every crystal of over 24 atoms, and those with Pr, Nd or a noble gas. Eleven electron barriers with those metals, seven of them Cr's, were then 0.77 eV off, or 0.43 without Cr on BN, which was 2.2 eV too low. Three more were stopped unfinished.", "properties": {"electron barrier": {"bar": "missed, with an error in a change of substrate of 0.63 eV, against a bar of 0.40 and 1.31 for predicting no change", "least_change_taken_as_resolved": "0.65 eV"}, "hole barrier": {"bar": "missed, with an error in a change of substrate of 0.80 eV, against a bar of 0.40 and 1.71 for predicting no change", "least_change_taken_as_resolved": "0.8 eV"}}, "failed": {"a barrier's change between two metals on one substrate": "an error of 0.44 eV, against a bar of 0.40 and 0.38 for predicting no change", "work of separation": "an error in a change of 1.04 J/m², against a bar of 0.45 and 0.54 for predicting no change"}}, "known_limit": "Against measurements of liquid metals on crystals with a gap, this method's works of separation did worse than predicting no change. They are those of ideal, clean faces, and can be many times the measured ones, above all on diamond, SiC and nitrides. Where our DFT code holds a lanthanide's 4f shell in the core, it uses pslibrary's PAW files with an added f projector. That projector was set by agreement with VASP, so a repeat in VASP isn't wholly independent.", "warnings": ["The 4f electrons of Gd are held in the core, as for a trivalent atom, by pslibrary's PAW files with an added f projector that was set by agreement with VASP.", "Only those faces of SrGd₂O₄ that have small cells were tried, so it may have one of lower energy.", "Nothing tests how far the two crystals would react in time, or whether this interface could be grown. Other faces, endings or oxygen contents can give very different values."], "substrate": {"formula": "SrGd2O4", "space_group": "Pnma", "lattice_lengths_A": [10.054, 3.45, 11.98], "face": "(001)", "cells_in_the_ending": 1, "outer_planes_before_relaxing": "O, O at 0.4 Å, Sr at 0.8 Å, Gd₂ at 1.3 Å", "on_the_relaxed_bare_face": "each element's outermost atom lies at a depth of 0.0 Å for O, 0.8 Å for Sr and 0.9 Å for Gd", "hse06_gap_eV": 5.09, "r2scan_rvv10_gap_without_spin_orbit_coupling_eV": 4.07, "spin_orbit_coupling_included": true, "bare_ionisation_energy_eV": 6.23, "bare_electron_affinity_eV": 1.14}, "film": {"formula": "PtTe2", "space_group": "P-3m1", "lattice_lengths_A": [4.042, 4.042, 5.304], "face": "(0001)", "cells_in_the_ending": 1, "outer_planes_before_relaxing": "Te, Pt at 1.4 Å, Te at 2.7 Å", "on_the_relaxed_bare_face": "each element's outermost atom lies at a depth of 0.0 Å for Te and 1.4 Å for Pt", "note": "The lattice lengths are the unstrained crystal's, and the bare levels the strained film's.", "bare_work_function_eV": 4.47}, "fit": "5 cells of PtTe₂(0001) on 2 of SrGd₂O₄(001), with [1-100] along [010], in 69.4 Å² and 157 atoms; the film is strained by −0.5% and −1.4% in the plane and +1.8% along its normal", "values": {"electron_barrier_eV": 2.96, "hole_barrier_eV": 2.13, "work_of_separation_J_per_m2": 0.49, "shortest_distance_across_A": 2.91, "interface_dipole_eV": 0.38}, "standard_errors": {}, "definitions": {"electron_barrier_eV": "The substrate's conduction edge less the Fermi level.", "hole_barrier_eV": "The Fermi level less the substrate's valence edge.", "work_of_separation_J_per_m2": "The energy to part the interface into two relaxed slabs, with the film still strained.", "shortest_distance_across_A": "The shortest distance between an atom of the substrate and one of the film.", "interface_dipole_eV": "How far joining raises the film's levels against the substrate's, from where a common vacuum level puts them."}, "search": ["the learned potential PET-MAD, with D3's dispersion, relaxed 32 placings, and has a work of separation of 0.62 J/m² for this one", "SrGd₂O₄ ends, before relaxing and in one cell of its face, in O, O at 0.4 Å, Sr at 0.8 Å, Gd₂ at 1.3 Å", "PtTe₂ ends, before relaxing and in one cell of its face, in Te, Pt at 1.4 Å, Te at 2.7 Å", "the potential has no spin, and was given Y in place of Gd"], "other_endings": [], "bonding": "shortest distance across 2.91 Å (Te–O, the film's atom first); contacts within 1.17 times their covalent radii and 0.7 Å of both atoms' shortest: Te–Gd 4.3 per nm² at 3.56–3.87 Å, Te–Sr 4.3 per nm² at 3.59–3.88 Å", "structure": {"cell_A": [[-6.901, 0.0, 0.0], [-3.45, -10.054, 0.0], [0.0, 0.0, 51.84]], "symbols": "O O Sr Gd Gd O O O O Gd Gd Sr O O O O Sr Gd Gd O O O O Gd Gd Sr O O O O Sr Gd Gd O O O O Gd Gd Sr O O O O Sr Gd Gd O O O O Gd Gd Sr O O O O Sr Gd Gd O O O O Gd Gd Sr O O O O Sr Gd Gd O O O O Gd Gd Sr O O O O Sr Gd Gd O O O O Gd Gd Sr O O O O Sr Gd Gd O O O O Gd Gd Sr O O Te Pt Te Te Pt Te Te Pt Te Te Pt Te Te Pt Te Te Pt Te Te Pt Te Te Pt Te Te Pt Te Te Pt Te Te Pt Te Te Pt Te Te Pt Te Te Pt Te Te Pt Te", "substrate_atoms": 112, "positions_from_the_learned_potential_A": [[-6.04, -4.76, 6.65], [-4.31, -7.88, 7.28], [-6.04, -2.56, 7.41], [-4.31, -5.68, 7.57], [-6.04, -9.07, 7.77], [-4.31, -0.7, 7.87], [-4.31, -3.58, 8.89], [-6.04, -6.24, 9.26], [-6.04, -9.35, 9.91], [-4.31, -0.83, 10.3], [-6.04, -4.28, 10.34], [-4.31, -7.46, 10.68], [-6.04, -2.1, 11.1], [-4.31, -4.92, 11.54], [-4.31, -9.95, 12.34], [-6.04, -7.18, 12.78], [-4.31, -2.51, 13.14], [-6.04, -9.31, 13.59], [-4.31, -5.86, 13.61], [-6.04, -4.3, 13.98], [-6.04, -1.31, 14.72], [-4.31, -8.74, 15.15], [-4.31, -5.76, 15.88], [-6.04, -4.19, 16.26], [-4.31, -0.75, 16.28], [-6.04, -7.54, 16.72], [-4.31, -2.87, 17.08], [-6.04, -0.11, 17.53], [-6.04, -5.13, 18.33], [-4.31, -7.9, 18.77], [-6.04, -2.51, 19.13], [-4.31, -5.77, 19.58], [-6.04, -9.22, 19.6], [-4.31, -0.73, 19.97], [-4.31, -3.72, 20.71], [-6.04, -6.34, 21.14], [-6.04, -9.33, 21.88], [-4.31, -0.83, 22.25], [-6.04, -4.28, 22.27], [-4.31, -7.54, 22.71], [-6.04, -2.15, 23.08], [-4.31, -4.92, 23.52], [-4.31, -9.86, 24.2], [-6.04, -7.13, 24.72], [-4.32, -2.5, 25.16], [-6.04, -9.29, 25.45], [-4.31, -5.89, 25.56], [-6.04, -4.37, 25.96], [-6.02, -1.2, 26.48], [-4.32, -8.67, 26.94], [-4.3, -5.82, 27.89], [-6.04, -4.18, 28.12], [-4.32, -0.73, 28.15], [-6.03, -7.66, 28.55], [-4.31, -2.93, 28.41], [-9.5, -9.93, 29.13], [-2.59, -4.76, 6.65], [-7.76, -7.88, 7.28], [-2.59, -2.56, 7.41], [-7.76, -5.68, 7.57], [-9.49, -9.07, 7.77], [-0.86, -0.7, 7.87], [-7.76, -3.58, 8.89], [-2.59, -6.24, 9.26], [-9.49, -9.35, 9.91], [-0.86, -0.83, 10.3], [-2.59, -4.28, 10.34], [-7.76, -7.46, 10.68], [-2.59, -2.1, 11.1], [-7.76, -4.92, 11.54], [-7.76, -9.95, 12.34], [-2.59, -7.18, 12.78], [-0.86, -2.51, 13.14], [-9.49, -9.31, 13.59], [-7.76, -5.86, 13.61], [-2.59, -4.3, 13.98], [-2.59, -1.31, 14.72], [-7.76, -8.74, 15.15], [-7.76, -5.76, 15.88], [-2.59, -4.19, 16.26], [-0.86, -0.75, 16.28], [-9.49, -7.54, 16.72], [-7.76, -2.87, 17.08], [-2.59, -0.11, 17.53], [-2.59, -5.13, 18.33], [-7.76, -7.9, 18.77], [-2.59, -2.51, 19.13], [-7.76, -5.77, 19.58], [-9.49, -9.22, 19.6], [-0.86, -0.73, 19.97], [-7.76, -3.72, 20.71], [-2.59, -6.34, 21.14], [-9.49, -9.33, 21.88], [-0.86, -0.83, 22.25], [-2.59, -4.28, 22.27], [-7.76, -7.54, 22.71], [-2.59, -2.15, 23.08], [-7.76, -4.92, 23.52], [-7.76, -9.86, 24.2], [-2.58, -7.13, 24.73], [-0.87, -2.52, 25.2], [-9.49, -9.3, 25.44], [-7.76, -5.9, 25.57], [-2.58, -4.37, 25.96], [-2.61, -1.19, 26.49], [-7.76, -8.64, 26.94], [-7.76, -5.81, 27.95], [-2.58, -4.19, 28.12], [-0.87, -0.7, 28.11], [-9.48, -7.66, 28.49], [-7.76, -2.89, 28.24], [-6.05, -9.95, 29.19], [-6.63, -5.88, 45.19], [-5.49, -3.87, 43.79], [-7.8, -3.87, 42.41], [-6.67, -5.87, 39.72], [-5.52, -3.86, 38.33], [-7.83, -3.86, 36.95], [-6.7, -5.86, 34.25], [-5.57, -3.86, 32.83], [-7.92, -3.88, 31.46], [-3.18, -7.89, 45.19], [-2.04, -5.88, 43.79], [-4.35, -5.88, 42.41], [-3.22, -7.89, 39.72], [-2.07, -5.87, 38.33], [-4.38, -5.88, 36.95], [-3.26, -7.88, 34.3], [-2.11, -5.88, 32.89], [-4.42, -5.89, 31.4], [-6.63, -1.86, 45.19], [-8.94, -9.9, 43.79], [-4.35, -9.9, 42.41], [-6.67, -1.85, 39.72], [-8.97, -9.9, 38.33], [-4.38, -9.9, 36.95], [-6.68, -1.88, 34.27], [-8.99, -9.91, 32.97], [-4.35, -9.92, 31.54], [-6.63, -9.9, 45.19], [-5.49, -7.89, 43.79], [-7.8, -7.89, 42.41], [-6.67, -9.9, 39.72], [-5.52, -7.89, 38.33], [-7.83, -7.89, 36.95], [-6.63, -9.9, 34.31], [-5.54, -7.9, 32.88], [-7.88, -7.91, 31.54], [-3.18, -3.87, 45.19], [-2.04, -1.86, 43.79], [-4.35, -1.86, 42.41], [-3.22, -3.86, 39.72], [-2.07, -1.85, 38.33], [-4.38, -1.85, 36.95], [-3.28, -3.87, 34.26], [-2.1, -1.85, 32.91], [-4.41, -1.79, 31.53]], "relaxed_positions_A": [[-6.04, -4.76, 6.65], [-4.31, -7.88, 7.28], [-6.04, -2.56, 7.41], [-4.31, -5.68, 7.57], [-6.04, -9.07, 7.77], [-4.31, -0.7, 7.87], [-4.31, -3.58, 8.89], [-6.04, -6.24, 9.26], [-6.04, -9.35, 9.91], [-4.31, -0.83, 10.3], [-6.04, -4.28, 10.34], [-4.31, -7.46, 10.68], [-6.04, -2.1, 11.1], [-4.31, -4.92, 11.54], [-4.31, -9.95, 12.34], [-6.04, -7.18, 12.78], [-4.31, -2.51, 13.14], [-6.04, -9.31, 13.59], [-4.31, -5.86, 13.61], [-6.04, -4.3, 13.98], [-6.04, -1.31, 14.72], [-4.31, -8.74, 15.15], [-4.31, -5.76, 15.88], [-6.04, -4.19, 16.26], [-4.31, -0.75, 16.28], [-6.04, -7.54, 16.72], [-4.31, -2.87, 17.08], [-6.04, -0.11, 17.53], [-6.04, -5.13, 18.33], [-4.31, -7.9, 18.77], [-6.04, -2.51, 19.13], [-4.31, -5.77, 19.58], [-6.04, -9.22, 19.6], [-4.31, -0.73, 19.97], [-4.31, -3.72, 20.71], [-6.04, -6.34, 21.14], [-6.04, -9.33, 21.88], [-4.31, -0.83, 22.25], [-6.04, -4.28, 22.27], [-4.31, -7.54, 22.71], [-6.04, -2.15, 23.08], [-4.31, -4.92, 23.52], [-4.31, -9.89, 24.27], [-6.04, -7.12, 24.73], [-4.32, -2.47, 25.16], [-6.04, -9.28, 25.5], [-4.32, -5.87, 25.59], [-6.04, -4.29, 25.98], [-6.03, -1.22, 26.61], [-4.33, -8.61, 27.01], [-4.32, -5.76, 27.94], [-6.04, -4.1, 28.16], [-4.32, -0.68, 28.28], [-6.04, -7.58, 28.57], [-4.31, -2.87, 28.64], [-9.51, -9.82, 29.28], [-2.59, -4.76, 6.65], [-7.76, -7.88, 7.28], [-2.59, -2.56, 7.41], [-7.76, -5.68, 7.57], [-9.49, -9.07, 7.77], [-0.86, -0.7, 7.87], [-7.76, -3.58, 8.89], [-2.59, -6.24, 9.26], [-9.49, -9.35, 9.91], [-0.86, -0.83, 10.3], [-2.59, -4.28, 10.34], [-7.76, -7.46, 10.68], [-2.59, -2.1, 11.1], [-7.76, -4.92, 11.54], [-7.76, -9.95, 12.34], [-2.59, -7.18, 12.78], [-0.86, -2.51, 13.14], [-9.49, -9.31, 13.59], [-7.76, -5.86, 13.61], [-2.59, -4.3, 13.98], [-2.59, -1.31, 14.72], [-7.76, -8.74, 15.15], [-7.76, -5.76, 15.88], [-2.59, -4.19, 16.26], [-0.86, -0.75, 16.28], [-9.49, -7.54, 16.72], [-7.76, -2.87, 17.08], [-2.59, -0.11, 17.53], [-2.59, -5.13, 18.33], [-7.76, -7.9, 18.77], [-2.59, -2.51, 19.13], [-7.76, -5.77, 19.58], [-9.49, -9.22, 19.6], [-0.86, -0.73, 19.97], [-7.76, -3.72, 20.71], [-2.59, -6.34, 21.14], [-9.49, -9.33, 21.88], [-0.86, -0.83, 22.25], [-2.59, -4.28, 22.27], [-7.76, -7.54, 22.71], [-2.59, -2.15, 23.08], [-7.76, -4.92, 23.52], [-7.77, -9.89, 24.26], [-2.59, -7.12, 24.74], [-0.87, -2.47, 25.16], [-9.49, -9.29, 25.51], [-7.76, -5.87, 25.59], [-2.59, -4.29, 25.99], [-2.6, -1.21, 26.61], [-7.76, -8.61, 27.03], [-7.76, -5.76, 27.99], [-2.59, -4.11, 28.16], [-0.87, -0.67, 28.23], [-9.49, -7.58, 28.54], [-7.76, -2.84, 28.58], [-6.04, -9.83, 29.34], [-6.61, -5.9, 45.31], [-5.47, -3.89, 43.9], [-7.78, -3.89, 42.52], [-6.64, -5.89, 39.84], [-5.5, -3.88, 38.45], [-7.81, -3.88, 37.06], [-6.66, -5.9, 34.45], [-5.53, -3.89, 33.06], [-7.86, -3.94, 31.67], [-3.16, -7.91, 45.31], [-2.02, -5.9, 43.9], [-4.33, -5.9, 42.52], [-3.19, -7.9, 39.84], [-2.05, -5.89, 38.45], [-4.36, -5.89, 37.06], [-3.23, -7.93, 34.48], [-2.07, -5.91, 33.12], [-4.36, -5.92, 31.65], [-6.61, -1.88, 45.31], [-8.92, -9.92, 43.9], [-4.33, -9.92, 42.52], [-6.64, -1.87, 39.84], [-8.95, -9.91, 38.45], [-4.36, -9.91, 37.06], [-6.66, -1.89, 34.43], [-8.97, -9.93, 33.14], [-4.34, -9.94, 31.7], [-6.61, -9.92, 45.31], [-5.47, -7.91, 43.9], [-7.78, -7.91, 42.52], [-6.64, -9.91, 39.84], [-5.5, -7.9, 38.45], [-7.81, -7.9, 37.06], [-6.62, -9.93, 34.46], [-5.52, -7.93, 33.09], [-7.85, -7.91, 31.71], [-3.16, -3.89, 45.31], [-2.02, -1.88, 43.9], [-4.33, -1.88, 42.52], [-3.19, -3.88, 39.84], [-2.05, -1.87, 38.45], [-4.36, -1.87, 37.06], [-3.23, -3.9, 34.46], [-2.08, -1.88, 33.09], [-4.38, -1.84, 31.7]], "largest_force_eV_per_A": 0.028}, "run_times": ["structure search with the learned potential PET-MAD and D3 (157 atoms): 269 s on 16 vCPUs (AMD EPYC).", "r²SCAN+rVV10 potentials and edges of a bulk crystal in our DFT code (28 atoms): 7 s on 16 vCPUs (AMD EPYC).", "HSE06 band edges of a bulk crystal in our DFT code (28 atoms): 85 s on 60 vCPUs (AMD EPYC).", "r²SCAN+rVV10 relaxation of a slab in our DFT code, 3 runs (112 to 157 atoms): 988 to 4,236 s each on 16 vCPUs (AMD EPYC, Intel Xeon).", "r²SCAN+rVV10 single point of a slab in our DFT code (157 atoms): 1,703 s on 60 vCPUs (Intel Xeon).", "r²SCAN+rVV10 single point of a slab in our DFT code (112 atoms): 819 s on 16 vCPUs (Intel Xeon).", "r²SCAN+rVV10 relaxation of a slab in our DFT code (45 atoms): 69 s on 16 vCPUs (AMD EPYC).", "r²SCAN+rVV10 single point of a slab in our DFT code (45 atoms): 84 s on 16 vCPUs (AMD EPYC)."]}